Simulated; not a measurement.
{"formula": "Sc3IrGa5", "space_group": "Amm2", "property": "orbital make-up of the electronic states", "method": {"name": "r²SCAN, with Löwdin's projections of the states", "program": "our DFT code", "known_error": "In our tests on 61 crystals, our DFT code and VASP agreed within 0.05 eV on a centre and 1 point on a share nine times in ten, but another choice of orbitals often changes a share by 10 to 60% of itself, and typically moves a centre by 0.1 eV, or by 0.3 for an early metal's d and 0.7 for a metal's p."}, "notes": ["Our DFT code projects the states on free atoms' orbitals, made orthogonal by Löwdin's method, and our own script averages over energy, so counts and shares are approximate.", "A shell's centre is the mean energy of the middle 80% of its filled states, over all its element's atoms, and its marks are the means around their 10% and 90% points. Its count includes its share of the bonds, so a formally empty shell has one too.", "Energies are from the Fermi level, and states are counted down to −12 eV, or −17 for Sc 3d, Ga 4s and Ga 4p. A shell may have gaps between its marks, so its centre is a mean and needn't be a level. Weight in a distant band can pull a mark far out, and the centre too.", "Densities of states are of both spins, and are converged to about 5%, except beside narrow peaks and in dips. Those at the Fermi level are averaged over about 0.1 eV, so beside a steep edge they take in its tail.", "The rest of the states lies in shells that aren't named, such as most elements' outer s, or in no orbital, as between the atoms. Most metals' empty p shells aren't projected on, so their neighbours' counts and shares take in part of that weight.", "The d shell of Sc is wide enough to take in part of the neighbours' states, so its weight in the filled states and at the Fermi level can be too high.", "These states are calculated without spin–orbit coupling, which would split Ir 5d."], "structure": {"cell": {"a": 4.128, "b": 11.831, "c": 6.419}, "sites": [["Sc", "2a", 0, 0, 0], ["Sc", "4d", 0, 0.2125, 0.3284], ["Ir", "2b", 0.5, 0, 0.3056], ["Ga", "2a", 0, 0, 0.5317], ["Ga", "4e", 0.5, 0.1321, 0.6423], ["Ga", "4e", 0.5, 0.1592, 0.0411]], "relaxed_in": "r²SCAN", "starting_structure": "a guess, made by putting other elements into another crystal's structure, and relaxing or resizing it with learned potentials"}, "values": {"filled_shells": {"Sc 3d": {"electrons_per_atom": 1.8, "centre_eV": -1.88, "lower_mark_eV": -5.9, "upper_mark_eV": -0.3}, "Ir 5d": {"electrons_per_atom": 8.1, "centre_eV": -3.0, "lower_mark_eV": -5.0, "upper_mark_eV": -1.2}, "Ga 4s": {"electrons_per_atom": 1.0, "centre_eV": -7.11, "lower_mark_eV": -9.9, "upper_mark_eV": -3.1}, "Ga 4p": {"electrons_per_atom": 2.4, "centre_eV": -3.28, "lower_mark_eV": -7.8, "upper_mark_eV": -0.8}}, "states_at_the_fermi_level_per_eV_per_atom": 0.33, "mean_states_per_eV_per_atom_in_ranges_from_the_fermi_level": {"−1.5 to 0 eV": 0.55, "−0.3 to 0 eV": 0.41, "0 to 0.3 eV": 0.31, "0 to 1.5 eV": 0.51}, "shares_at_the_fermi_level_percent": {"Sc 3d": 53, "Ga 4p": 27, "Ir 5d": 12, "Ga 4s": 3, "the rest": 5}, "states_at_the_fermi_level_per_eV_per_atom_of_its_element": {"Sc 3d": 0.52, "Ir 5d": 0.35, "Ga 4s": 0.017, "Ga 4p": 0.16}}, "ground_state": {"method": "r²SCAN", "program": "our DFT code", "energy_above_hull_meV_per_atom": 71, "magnetic_order": "none"}, "notes_on_the_results": {"notes": ["Within 1.5 eV of the Fermi level the density of states, per eV and atom and averaged over about 0.1 eV, is highest (0.85) at +1.35 eV. Within 1.5 eV of the Fermi level it is lowest (0.19) at +0.45 eV.", "The remaining notes are on the crystal's structure and ground state.", "The crystal lies 71 meV per atom above another structure of this formula, one built by analogy with a form of Lu₃CoGa₅, in space group P-62m."]}, "run_times": {"this_property": ["Our DFT code, r²SCAN single point with density of states (9 atoms, 441 k-points, 2,304-point k-mesh for the density of states): 1.9 min on 16 vCPUs (Intel Xeon)."]}}